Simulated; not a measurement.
{"formula": "Li2HP3O9", "space_group": "P1", "property": "effective masses", "method": {"name": "r²SCAN without spin–orbit coupling or phonons, as the bare bands' conductivity masses, averaged over each edge's carriers at 300 K", "program": "The DFT code and BoltzTraP2 26.3.1", "known_error": "We have no test on bands as narrow as its holes', whose masses depend strongly on the functional, and whose real carriers often hop as small polarons, while in our tests the electrons' masses of 12 semiconductors were 8% off HSE06's."}, "notes": ["A carrier's mass is the harmonic mean over directions.", "The distance to the next band is the least at one k-point, among the states within 0.1 eV of the edge.", "Values are capped at 50 mₑ. A heavier mass is only rough, and the interpolation's noise can make it far too light.", "Coordinates of k are in the reciprocal axes of the conventional cell.", "The remaining notes are on the crystal's structure and ground state.", "The gap in r²SCAN is typically 20 to 30% too narrow, by our tests."], "values": {"electron_mass_mₑ": 0.59, "electron_masses_by_direction_mₑ": {"at 3° from a": 0.51, "at 13° from [01−1]": 0.57, "at 13° from [011]": 0.73}, "electron_density_of_states_mass_mₑ": 0.59, "effective_density_of_conduction_states_at_300_K_per_cm3": 1.1e+19, "conduction_bottom_at": "Γ", "distance_to_the_next_conduction_band_eV": 1.35, "hole_mass_mₑ": 24, "hole_masses_by_direction_mₑ": {"at 8° from the normal to the ab plane": 13, "at 21° from [110]": 30, "at 18° from [1−10]": "over 50"}, "hole_density_of_states_mass_mₑ": 22, "effective_density_of_valence_states_at_300_K_per_cm3": 2.6e+21, "valence_top_at": "near k = (−0.51, 0.02, 0.41)", "distance_to_the_next_valence_band_eV": 0.01}, "structure": {"cell": {"a": 6.658, "b": 6.495, "c": 7.367, "alpha": 93.13, "beta": 104.16, "gamma": 90.49}, "sites": [["Li", "1a", 0, 0, 0], ["Li", "1a", 0.1877, 0.259, 0.7112], ["Li", "1a", 0.4858, 0.988, 0.0158], ["Li", "1a", 0.695, 0.249, 0.7036], ["H", "1a", 0.4533, 0.5653, 0.6768], ["H", "1a", 0.7831, 0.683, 0.0428], ["P", "1a", 0.0436, 0.4699, 0.0821], ["P", "1a", 0.1314, 0.7747, 0.6394], ["P", "1a", 0.3437, 0.9957, 0.4017], ["P", "1a", 0.4864, 0.4714, 0.0824], ["P", "1a", 0.6879, 0.7801, 0.6283], ["P", "1a", 0.8224, 0.2521, 0.3149], ["O", "1a", 0.1752, 0.9437, 0.7892], ["O", "1a", 0.1693, 0.848, 0.447], ["O", "1a", 0.2347, 0.5733, 0.6807], ["O", "1a", 0.28, 0.5269, 0.1473], ["O", "1a", 0.2868, 0.022, 0.1968], ["O", "1a", 0.3889, 0.1739, 0.541], ["O", "1a", 0.4535, 0.298, 0.9376], ["O", "1a", 0.5411, 0.8439, 0.4384], ["O", "1a", 0.5723, 0.6744, 0.0448], ["O", "1a", 0.6075, 0.5681, 0.6694], ["O", "1a", 0.6244, 0.399, 0.2769], ["O", "1a", 0.7154, 0.9461, 0.7784], ["O", "1a", 0.7867, 0.0739, 0.1755], ["O", "1a", 0.882, 0.2259, 0.5198], ["O", "1a", 0.8893, 0.7208, 0.5664], ["O", "1a", 0.9422, 0.68, 0.0404], ["O", "1a", 0.987, 0.3083, 0.9274], ["O", "1a", 0.998, 0.4046, 0.2712]], "relaxed_in": "r²SCAN", "starting_structure": "a guess, made by putting other elements into another crystal's structure, and relaxing or resizing it with learned potentials"}, "ground_state": {"method": "r²SCAN", "program": "dft", "energy_above_hull_meV_per_atom": 5, "magnetic_order": "none"}, "notes_on_the_results": {"notes": ["Holes, whose edge lies at a point near k = (−0.51, 0.02, 0.41): 13.4 mₑ at 8° from the normal to the ab plane, 30.3 at 21° from [110] and 61 at 18° from [1−10], with a harmonic mean of 24.2. Their density-of-states mass, with all bands and valleys, is 22.1 mₑ. At the edge's own wavevector, the next band lies 0.05 eV lower. Among the states within 0.1 eV of the edge, that vertical distance falls to about 0.01 eV."]}, "run_times": {"this_property": ["r²SCAN single point with band energies, 6 runs (30 atoms, 36 k-points): from 11 s (bands at 1 k-point) to 2.0 min (bands at 302 k-points) on 16 vCPUs, summing to 6.0 min.", "BoltzTraP2, band interpolation and Boltzmann transport (30 atoms, 6 bands, 624 irreducible k-points): 10 s on 4 vCPUs (AMD EPYC).", "Together these used 96 vCPU-minutes."]}}